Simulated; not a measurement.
{"formula": "Ba3(BH4)3(BO3)", "space_group": "Cmc2_1", "property": "Bader charges", "method": {"name": "r²SCAN, with Bader's analysis of the density", "program": "our DFT code", "known_error": "In our tests on over 100 crystals, our DFT code's and VASP's mean charges of an element differed by 0.01 e in the median, and by about 0.3 e at most, in perchlorates, where our DFT code's match a calculation with all the electrons."}, "notes": ["Sites are numbered by element in the order of the structure's list, and are given only where an element's atoms differ by 0.05 e or more.", "A Bader charge is not an oxidation state: in a salt it's usually smaller, and in an alloy it also counts how the atoms share the space.", "Our own script averages the atoms' charges, and gives any maximum of the density on a bond between two like atoms of a non-metal or metalloid to those atoms.", "The remaining notes are on the crystal's structure and ground state.", "The gap in r²SCAN is typically 20 to 30% too narrow, by our tests."], "structure": {"cell": {"a": 9.905, "b": 8.878, "c": 13.152}, "sites": [["Ba", "4a", 0, 0.0641, 0], ["Ba", "8b", 0.2343, 0.2233, 0.2665], ["H", "4a", 0, 0.3753, 0.7965], ["H", "4a", 0, 0.4054, 0.3247], ["H", "8b", 0.0991, 0.4861, 0.2022], ["H", "8b", 0.1272, 0.2257, 0.462], ["H", "8b", 0.1745, 0.3236, 0.9746], ["H", "8b", 0.1994, 0.1253, 0.5865], ["H", "8b", 0.239, 0.3424, 0.5572], ["B", "4a", 0, 0.003, 0.2741], ["B", "4a", 0, 0.5005, 0.7568], ["B", "8b", 0.2236, 0.2177, 0.5197], ["O", "4a", 0, 0.109, 0.1969], ["O", "8b", 0.1207, 0.0426, 0.817]], "relaxed_in": "r²SCAN", "starting_structure": "a guess, made by putting other elements into another crystal's structure, and relaxing or resizing it with learned potentials"}, "values": {"mean_charges_e": {"Ba": 1.63, "H": -0.66, "B": 1.94, "O": -1.59}, "charges_of_unlike_sites_e": {"B1": 2.38, "B2": 1.8, "B3": 1.8}, "mean_basin_volumes_Å3": {"Ba": 25.9, "H": 11.0, "B": 3.4, "O": 17.6}}, "ground_state": {"method": "r²SCAN", "program": "our DFT code", "energy_above_hull_meV_per_atom": 0, "magnetic_order": "none"}, "notes_on_the_results": {"notes": ["The basins leave out 5% of the cell, where the density is under 0.001 electrons per bohr³."]}, "run_times": {"this_property": ["Our DFT code, r²SCAN single point with Bader charges (44 atoms, 72 k-points): 65 s on 16 vCPUs (Intel Xeon)."]}}